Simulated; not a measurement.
{"material": "P4/nmm HfSiS(001) on Fd-3m Ge(100)", "family": "metals on semiconductors and insulators", "design": {"substrate": "Ge", "film": "HfSiS", "fit": 1}, "method": "One abrupt interface between two stoichiometric slabs in vacuum, at 0 K, with the film strained to the substrate. Indices are on the axes of each space group's standard setting. Each crystal was relaxed beforehand in r²SCAN+rVV10 in VASP. The learned potential PET-MAD ranked its faces and endings, and with D3 chose the arrangement, and but for magnetic metals and some other magnets set the film's thinning and inner displacements and each slab's far face, which DFT holds as they are. r²SCAN+rVV10 in our DFT code (PAW, 480 eV, dipole correction) relaxed up to 6 Å on each side of the interface, and the same atoms of each slab alone, for up to three pairs of endings. The values are those of the pair with the highest work of separation less the cost of its two cuts, which is the potential's less what the bare slabs gain in DFT. Band edges are those of the unstrained bulk crystals in HSE06, plus any spin–orbit shift from r²SCAN in VASP, lined up by the atoms' potentials in each slab's middle, and followed to the interface along any field there.", "check_against_measurements": {"summary": "The barriers were compared with published measurements on 249 pairs, whatever face was measured and with a pair's two barriers related by its measured gap, and were 0.45 eV off for electrons and 0.53 for holes (root mean square), with the largest misses on wide gaps. Their differences between two substrates under one metal beat predicting none, though for electrons only narrowly without the gaps of over 5 eV, but those between two metals on one substrate didn't: they were 0.44 eV off against 0.38, though 70% of those measured at 0.2 eV or more had the right sign. The works were compared with those of 62 pairs, mostly from liquid drops on ceramics or glass and then raised by 28% (the median by which the solid metals' calculated surface energies exceed their liquids' measured surface tensions), and were 0.76 J/m² too high on average, most of all on nitrides, SiC and diamond, and their differences were worse than predicting none (1.04 against 0.54 J/m²). The dipole is unchecked. Where two metals' barriers were calculated to differ by 0.65 eV or more, the measured difference was typically a third of that, so a ranking of metals is the calculation's, and may not hold in real contacts. The 25 electron barriers that were calculated at 0.6 eV or less, with 1.5 eV or more for holes, were 0.5 eV too low on average. About a fifth of the library was added after this comparison: most of its magnets, ordered alloys and semimetals, every crystal of over 24 atoms, and those with Pr, Nd or a noble gas. Eleven electron barriers with those metals, seven of them Cr's, were then 0.77 eV off, or 0.43 without Cr on BN, which was 2.2 eV too low. Three more were stopped unfinished.", "properties": {"electron barrier": {"bar": "missed, with an error in a change of substrate of 0.63 eV, against a bar of 0.40 and 1.31 for predicting no change", "least_change_taken_as_resolved": "0.65 eV"}, "hole barrier": {"bar": "missed, with an error in a change of substrate of 0.80 eV, against a bar of 0.40 and 1.71 for predicting no change", "least_change_taken_as_resolved": "0.8 eV"}}, "failed": {"a barrier's change between two metals on one substrate": "an error of 0.44 eV, against a bar of 0.40 and 0.38 for predicting no change", "work of separation": "an error in a change of 1.04 J/m², against a bar of 0.45 and 0.54 for predicting no change"}}, "known_limit": "Against measurements of liquid metals on crystals with a gap, this method's works of separation did worse than predicting no change. They are those of ideal, clean faces, and can be many times the measured ones, above all on diamond, SiC and nitrides. Our DFT code often warns that a k-mesh, which is shifted off Γ, lacks the crystal's symmetry. For 107 bulk crystals with that warning, the HSE06 gaps were within 0.1 eV of VASP's. Its effect on the slabs is untested.", "warnings": ["Nothing tests how far the two crystals would react in time, or whether this interface could be grown. Other faces, endings or oxygen contents can give very different values."], "caution": "Some of these results are doubtful; see the notes after them.", "substrate": {"formula": "Ge", "space_group": "Fd-3m", "lattice_lengths_A": [5.658, 5.658, 5.658], "face": "(100)", "cells_in_the_ending": 1, "outer_planes_before_relaxing": "Ge, Ge at 1.4 Å, Ge at 2.8 Å", "hse06_gap_eV": 0.67, "r2scan_rvv10_gap_without_spin_orbit_coupling_eV": 0.44, "spin_orbit_coupling_included": true, "bare_ionisation_energy_eV": 4.55, "bare_electron_affinity_eV": 3.87}, "film": {"formula": "HfSiS", "space_group": "P4/nmm", "lattice_lengths_A": [3.515, 3.515, 7.999], "face": "(001)", "cells_in_the_ending": 1, "outer_planes_before_relaxing": "S, Hf at 0.9 Å", "on_the_relaxed_bare_face": "each element's outermost atom lies at a depth of 0.0 Å for S, 1.0 Å for Hf and 3.1 Å for Si", "note": "The lattice lengths are the unstrained crystal's, and the bare levels the strained film's.", "bare_work_function_eV": 4.81}, "fit": "5 cells of HfSiS(001) on 4 of Ge(100), with [2-10] along [011], in 64.0 Å² and 132 atoms; the film is strained by +1.8% and +1.8% in the plane and −1.0% along its normal", "values": {"electron_barrier_eV": 0.62, "hole_barrier_eV": 0.05, "work_of_separation_J_per_m2": 0.71, "shortest_distance_across_A": 2.56, "interface_dipole_eV": 0.32}, "standard_errors": {}, "definitions": {"electron_barrier_eV": "The substrate's conduction edge less the Fermi level.", "hole_barrier_eV": "The Fermi level less the substrate's valence edge.", "work_of_separation_J_per_m2": "The energy to part the interface into two relaxed slabs, with the film still strained.", "shortest_distance_across_A": "The shortest distance between an atom of the substrate and one of the film.", "interface_dipole_eV": "How far joining raises the film's levels against the substrate's, from where a common vacuum level puts them."}, "search": ["the learned potential PET-MAD, with D3's dispersion, relaxed 32 placings, and has a work of separation of 0.67 J/m² for this one", "Ge ends, before relaxing and in one cell of its face, in Ge, Ge at 1.4 Å, Ge at 2.8 Å", "HfSiS ends, before relaxing and in one cell of its face, in S, Hf at 0.9 Å", "the far face of Ge, away from the interface, is capped with hydrogen, which the count of atoms includes"], "other_endings": [], "bonding": "shortest distance across 2.56 Å (S–Ge, the film's atom first); contacts within 1.17 times their covalent radii and 0.7 Å of both atoms' shortest: S–Ge 3.1 per nm² at 2.56–2.57 Å, Hf–Ge 3.1 per nm² at 2.91 Å", "structure": {"cell_A": [[8.002, 0.0, 0.0], [0.0, 8.002, 0.0], [0.0, 0.0, 51.2]], "symbols": "Ge Ge Ge Ge Ge Ge Ge Ge Ge Ge Ge Ge Ge Ge Ge Ge H H Ge Ge Ge Ge Ge Ge Ge Ge Ge Ge Ge Ge Ge Ge Ge Ge H H Ge Ge Ge Ge Ge Ge Ge Ge Ge Ge Ge Ge Ge Ge Ge Ge H H Ge Ge Ge Ge Ge Ge Ge Ge Ge Ge Ge Ge Ge Ge Ge Ge H H S Hf Si Si Hf S S Hf Si Si Hf S S Hf Si Si Hf S S Hf Si Si Hf S S Hf Si Si Hf S S Hf Si Si Hf S S Hf Si Si Hf S S Hf Si Si Hf S S Hf Si Si Hf S S Hf Si Si Hf S", "substrate_atoms": 72, "positions_from_the_learned_potential_A": [[0.01, 2.01, 7.47], [0.0, 0.01, 8.85], [2.0, 0.0, 10.26], [2.0, 2.0, 11.68], [-0.0, 2.0, 13.1], [-0.0, 4.0, 14.51], [2.0, 4.0, 15.93], [2.0, 2.0, 17.34], [0.0, 2.0, 18.76], [0.0, 0.0, 20.17], [2.0, -0.0, 21.59], [2.0, 2.0, 23.0], [7.99, 2.03, 24.48], [7.99, 7.99, 25.86], [2.07, 0.11, 27.15], [2.78, 1.88, 28.72], [1.19, 2.02, 6.53], [6.81, 2.01, 6.54], [0.01, 6.01, 7.47], [0.0, 4.01, 8.85], [2.0, 4.01, 10.26], [2.0, 6.01, 11.68], [-0.0, 6.0, 13.1], [-0.0, 8.0, 14.51], [2.0, 8.0, 15.93], [2.0, 6.0, 17.34], [0.0, 6.0, 18.76], [-0.0, 4.0, 20.17], [2.0, 4.0, 21.59], [2.0, 6.0, 23.0], [0.01, 5.96, 24.48], [7.99, 3.99, 26.03], [2.06, 3.91, 27.42], [2.71, 6.12, 28.35], [1.19, 6.02, 6.53], [6.81, 6.01, 6.54], [4.01, 2.01, 7.47], [4.0, 0.01, 8.85], [6.0, 0.0, 10.26], [6.0, 2.0, 11.68], [4.0, 2.0, 13.1], [4.0, 4.0, 14.51], [6.0, 4.0, 15.93], [6.0, 2.0, 17.34], [4.0, 2.0, 18.76], [4.0, -0.0, 20.17], [6.0, -0.0, 21.59], [6.0, 2.0, 23.0], [4.0, 2.04, 24.37], [4.0, 8.0, 25.65], [5.92, 7.88, 27.15], [5.27, 1.87, 28.36], [5.2, 2.02, 6.53], [2.81, 2.01, 6.54], [4.01, 6.01, 7.47], [4.0, 4.01, 8.85], [6.0, 4.01, 10.26], [6.0, 6.01, 11.68], [4.0, 6.0, 13.1], [4.0, 8.0, 14.51], [6.0, 8.0, 15.93], [6.0, 6.0, 17.34], [4.0, 6.0, 18.76], [4.0, 4.0, 20.17], [6.0, 4.0, 21.59], [6.0, 6.0, 23.0], [4.0, 5.96, 24.37], [3.99, 4.0, 25.85], [5.92, 4.08, 27.42], [5.2, 6.1, 28.72], [5.2, 6.02, 6.53], [2.81, 6.01, 6.54], [1.59, 4.78, 44.67], [3.99, 3.98, 43.72], [3.19, 5.58, 41.61], [2.39, 3.18, 41.61], [1.59, 4.78, 39.5], [3.99, 3.98, 38.63], [1.59, 4.78, 36.72], [3.99, 3.98, 35.85], [3.2, 5.58, 33.73], [2.39, 3.17, 33.74], [1.59, 4.74, 31.67], [3.99, 3.98, 30.73], [3.19, 1.58, 44.67], [5.59, 0.78, 43.72], [4.79, 2.38, 41.61], [3.99, 7.98, 41.61], [3.19, 1.58, 39.5], [5.59, 0.78, 38.63], [3.19, 1.58, 36.72], [5.59, 0.78, 35.85], [4.78, 2.38, 33.73], [3.99, 7.98, 33.69], [3.14, 1.61, 31.58], [5.62, 0.91, 30.65], [6.39, 3.18, 44.67], [0.79, 2.38, 43.72], [7.99, 3.98, 41.61], [7.19, 1.58, 41.61], [6.39, 3.18, 39.5], [0.79, 2.38, 38.63], [6.39, 3.18, 36.72], [0.79, 2.38, 35.85], [7.99, 3.98, 33.76], [7.18, 1.58, 33.74], [6.39, 3.22, 31.67], [0.68, 2.39, 30.7], [7.99, 7.98, 44.67], [2.39, 7.18, 43.72], [1.59, 0.78, 41.61], [0.79, 6.38, 41.61], [7.99, 7.98, 39.5], [2.39, 7.18, 38.63], [7.99, 7.98, 36.72], [2.39, 7.18, 35.85], [1.59, 0.77, 33.72], [0.79, 6.38, 33.74], [7.99, 7.98, 31.65], [2.36, 7.06, 30.65], [4.79, 6.38, 44.67], [7.19, 5.58, 43.72], [6.39, 7.18, 41.61], [5.59, 4.78, 41.61], [4.79, 6.38, 39.5], [7.19, 5.58, 38.63], [4.79, 6.38, 36.72], [7.19, 5.58, 35.85], [6.39, 7.19, 33.72], [5.59, 4.79, 33.75], [4.84, 6.35, 31.58], [7.3, 5.57, 30.7]], "relaxed_positions_A": [[0.01, 2.01, 7.47], [0.0, 0.01, 8.85], [2.0, 0.0, 10.26], [2.0, 2.0, 11.68], [0.0, 2.0, 13.1], [0.0, 4.0, 14.51], [2.0, 4.0, 15.93], [2.0, 2.0, 17.34], [0.0, 2.0, 18.76], [0.0, 0.0, 20.17], [2.0, 0.0, 21.59], [2.0, 2.0, 23.0], [7.98, 2.04, 24.47], [8.0, 8.0, 25.83], [2.05, 0.14, 27.15], [2.82, 1.89, 28.72], [1.19, 2.02, 6.53], [6.81, 2.01, 6.54], [0.01, 6.01, 7.47], [0.0, 4.01, 8.85], [2.0, 4.01, 10.26], [2.0, 6.01, 11.68], [0.0, 6.0, 13.1], [0.0, 8.0, 14.51], [2.0, 8.0, 15.93], [2.0, 6.0, 17.34], [0.0, 6.0, 18.76], [0.0, 4.0, 20.17], [2.0, 4.0, 21.59], [2.0, 6.0, 23.0], [0.02, 5.96, 24.47], [8.0, 4.0, 26.01], [2.06, 3.89, 27.42], [2.7, 6.13, 28.3], [1.19, 6.02, 6.53], [6.81, 6.01, 6.54], [4.01, 2.01, 7.47], [4.0, 0.01, 8.85], [6.0, 0.0, 10.26], [6.0, 2.0, 11.68], [4.0, 2.0, 13.1], [4.0, 4.0, 14.51], [6.0, 4.0, 15.93], [6.0, 2.0, 17.34], [4.0, 2.0, 18.76], [4.0, 0.0, 20.17], [6.0, 0.0, 21.59], [6.0, 2.0, 23.0], [4.0, 2.04, 24.38], [4.0, 8.0, 25.68], [5.95, 7.85, 27.15], [5.29, 1.86, 28.3], [5.2, 2.02, 6.53], [2.81, 2.01, 6.54], [4.01, 6.01, 7.47], [4.0, 4.01, 8.85], [6.0, 4.01, 10.26], [6.0, 6.01, 11.68], [4.0, 6.0, 13.1], [4.0, 8.0, 14.51], [6.0, 8.0, 15.93], [6.0, 6.0, 17.34], [4.0, 6.0, 18.76], [4.0, 4.0, 20.17], [6.0, 4.0, 21.59], [6.0, 6.0, 23.0], [4.0, 5.96, 24.38], [4.0, 4.0, 25.86], [5.94, 4.1, 27.42], [5.17, 6.1, 28.72], [5.2, 6.02, 6.53], [2.81, 6.01, 6.54], [1.59, 4.79, 44.73], [3.99, 3.99, 43.78], [3.19, 5.59, 41.67], [2.39, 3.19, 41.67], [1.59, 4.79, 39.56], [3.99, 3.99, 38.69], [1.59, 4.79, 36.78], [3.99, 3.99, 35.91], [3.2, 5.59, 33.77], [2.39, 3.18, 33.78], [1.6, 4.75, 31.7], [3.99, 3.99, 30.74], [3.19, 1.59, 44.73], [5.59, 0.79, 43.78], [4.79, 2.39, 41.67], [3.99, 7.99, 41.67], [3.19, 1.58, 39.56], [5.59, 0.79, 38.69], [3.19, 1.59, 36.78], [5.59, 0.79, 35.91], [4.78, 2.38, 33.77], [3.99, 7.99, 33.73], [3.14, 1.61, 31.6], [5.61, 0.91, 30.66], [6.39, 3.19, 44.73], [0.79, 2.39, 43.78], [7.99, 3.99, 41.67], [7.19, 1.59, 41.67], [6.39, 3.18, 39.56], [0.79, 2.39, 38.69], [6.39, 3.19, 36.78], [0.79, 2.39, 35.91], [7.99, 3.99, 33.79], [7.19, 1.59, 33.78], [6.39, 3.23, 31.7], [0.67, 2.39, 30.73], [7.99, 7.99, 44.73], [2.39, 7.19, 43.78], [1.59, 0.79, 41.67], [0.79, 6.39, 41.67], [7.99, 7.99, 39.56], [2.39, 7.19, 38.69], [7.99, 7.99, 36.78], [2.39, 7.19, 35.91], [1.6, 0.78, 33.76], [0.8, 6.39, 33.78], [7.99, 7.99, 31.68], [2.37, 7.07, 30.66], [4.79, 6.39, 44.73], [7.19, 5.59, 43.78], [6.39, 7.19, 41.67], [5.59, 4.79, 41.67], [4.79, 6.39, 39.56], [7.19, 5.59, 38.69], [4.79, 6.39, 36.78], [7.19, 5.59, 35.91], [6.39, 7.19, 33.76], [5.59, 4.8, 33.78], [4.85, 6.36, 31.6], [7.32, 5.58, 30.73]], "largest_force_eV_per_A": 0.014}, "notes_on_the_results": {"warnings": ["HfSiS has few states at its Fermi level, which its faces, strain or doping can therefore move, and it's calculated without spin–orbit coupling."]}, "run_times": ["structure search with the learned potential PET-MAD and D3 (132 atoms): 223 s on 16 vCPUs (AMD EPYC).", "r²SCAN+rVV10 potentials and edges of a bulk crystal in our DFT code (2 atoms): 3 s on 16 vCPUs (AMD EPYC).", "HSE06 band edges of a bulk crystal in our DFT code (2 atoms): 4 s on 16 vCPUs (AMD EPYC).", "r²SCAN+rVV10 relaxation of a slab in our DFT code, 3 runs (60 to 132 atoms): 24 to 300 s each on 16 vCPUs (AMD EPYC).", "r²SCAN+rVV10 single point of a slab in our DFT code (132 atoms): 516 s on 60 vCPUs (Intel Xeon).", "r²SCAN+rVV10 single point of a slab in our DFT code, 2 runs (60 to 72 atoms): 50 to 321 s each on 16 vCPUs (AMD EPYC, Intel Xeon)."]}